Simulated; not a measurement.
{"formula": "Lu3Y13O24", "space_group": "C2", "property": "elastic stiffness", "method": {"name": "r²SCAN, from the stresses under strains of about 1% with the atoms relaxed, at 0 K", "program": "dft", "known_error": "In our tests of r²SCAN on semiconductors and insulators without moments, the bulk modulus was typically 6% from the measured one (167 crystals), and the shear modulus 4%, mostly too high (57)."}, "notes": ["The constants are the independent ones, in Voigt's notation, with x along a and y in the plane of a and b.", "The first three moduli are a polycrystal's, as Hill's means of Reuss's and Voigt's bounds, and they give the sound speeds and the Debye temperature. The hydrostatic bulk modulus is a single crystal's, in the limit of zero pressure. The minimum conductivity is Cahill's estimate of what vibrations alone would carry in the same solid fully disordered, at high temperature, and isn't the crystal's.", "An elastically stable crystal can still have unstable vibrations.", "The remaining notes are on the crystal's structure and ground state.", "The gap in r²SCAN is typically 20 to 30% too narrow, by our tests."], "structure": {"cell": {"a": 14.93, "b": 10.558, "c": 10.562, "beta": 134.95}, "sites": [["Lu", "2a", 0, 0, 0], ["Lu", "4c", 0.2496, 0.0335, 0.5321], ["Y", "2a", 0, 0.502, 0], ["Y", "2b", 0, 0.0647, 0.5], ["Y", "2b", 0, 0.5656, 0.5], ["Y", "4c", 0.0315, 0.2825, 0.7822], ["Y", "4c", 0.033, 0.7838, 0.2826], ["Y", "4c", 0.2493, 0.0328, 0.0323], ["Y", "4c", 0.2483, 0.2821, 0.2506], ["Y", "4c", 0.2503, 0.784, 0.2519], ["O", "4c", 0.1067, 0.1515, 0.0104], ["O", "4c", 0.1088, 0.4128, 0.7073], ["O", "4c", 0.1105, 0.6533, 0.2095], ["O", "4c", 0.1107, 0.9132, 0.5118], ["O", "4c", 0.1187, 0.8817, 0.9805], ["O", "4c", 0.1209, 0.6857, 0.7612], ["O", "4c", 0.1217, 0.1824, 0.4787], ["O", "4c", 0.1215, 0.3848, 0.2653], ["O", "4c", 0.1516, 0.1425, 0.7814], ["O", "4c", 0.151, 0.9285, 0.2814], ["O", "4c", 0.1516, 0.4231, 0.0222], ["O", "4c", 0.1528, 0.6403, 0.5207]], "relaxed_in": "r²SCAN", "starting_structure": "a guess, made by putting other elements into another crystal's structure, and relaxing or resizing it with learned potentials"}, "values": {"bulk_modulus_GPa": 152, "shear_modulus_GPa": 67.6, "young_modulus_GPa": 176, "poisson_ratio": 0.31, "elastically_stable": true, "elastic_constants_GPa": {"C11": 246, "C12": 114, "C13": 94.6, "C22": 227, "C23": 114, "C33": 247, "C44": 77.0, "C55": 56.6, "C66": 75.3, "C15": 0.2, "C25": 0.0, "C35": 0.3, "C46": -0.4}, "density_g_per_cm3": 5.82, "hydrostatic_bulk_modulus_GPa": 152, "bulk_modulus_bounds_GPa": [152, 152], "shear_modulus_bounds_GPa": [66.8, 68.3], "universal_anisotropy_index": 0.11, "bulk_over_shear_modulus": 2.25, "young_moduli_along_x_y_z_GPa": [182, 151, 182], "linear_compressibilities_along_x_y_z_per_TPa": [2.2, 2.2, 2.19], "longitudinal_sound_speed_km_per_s": 6.45, "transverse_sound_speed_km_per_s": 3.41, "mean_sound_speed_km_per_s": 3.81, "debye_temperature_K": 463, "minimum_lattice_thermal_conductivity_W_per_m_K": 1.2}, "ground_state": {"method": "r²SCAN", "program": "dft", "energy_above_hull_meV_per_atom": 2, "magnetic_order": "none"}, "run_times": {"this_property": ["r²SCAN relaxation in a fixed cell for the elastic constants, 9 runs (40 atoms, 32 k-points): from 44 s (3 steps) to 99 s (4 steps) on 16 vCPUs (AMD EPYC), summing to 11 min."]}}